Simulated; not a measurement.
{"subject": "Segregation of W to the Σ9 (221)[1-10] symmetric tilt boundary of Rh (fcc)", "series": ["Guests at the Σ9 (221)[1-10] symmetric tilt boundary of Rh (fcc), in which the guest changes", "W at the grain boundaries of Rh (fcc), in which the boundary changes", "W at the Σ9 (221)[1-10] symmetric tilt boundary of fcc metals, in which the host changes"], "method": "Plane-wave PAW r²SCAN, at a cutoff of 450 eV, with no spin–orbit coupling, zero-point energy or entropy. The periodic cell has 152 sites and one guest for every 0.87 nm² of the boundary, 9.7 Å from its images. Its size is fixed, and its second boundary, whose atoms are held, is 12.3 Å away. The learned potential PET-MAD proposed forms at the boundary from 21 starts. r²SCAN relaxed 6 of those forms, mostly the likeliest to be lowest. The perfect crystal, in a cell of 108 sites, was searched likewise. The starts had the guest both on sites and in holes, and an atom that it replaces goes to the perfect crystal. A guest beside a vacancy wasn't tried, and a large one may lie lower there. Relaxations ran to 0.015 eV/Å, looser than the program's default, on 4 k-points with a Gaussian smearing of 0.25 eV. Each energy is a single point on 28 k-points, at a smearing of 0.15 eV, with a search for lower electronic states, extrapolated to no smearing. In those the program solves a few k-points and interpolates to the rest, which isn't its default, and the search's trials take a coarser mesh. The other cells' meshes are about as dense. The other methods are such single points on r²SCAN's lowest structures, scaled to their own volume of Rh: PBEsol (360 eV, lengths × 0.9943) and RPBE (360 eV, lengths × 1.0142). Neighbours are an element's atoms up to 1.25 times as far as its nearest. A segregation energy is a form's energy less that of the guest's lowest form in the perfect crystal, so a negative one means that the boundary binds it. Whether the guest would dissolve or precipitate isn't tested.", "known_errors": "In our tests on 14 cases in metals, twice the area moved the lowest segregation energy by 0.04 eV on average (6% of the mean size, and at most 0.20 eV), and the change in the work of separation by 0.05 eV on average (5% of the mean size, and at most 0.39 eV). Harder searches on other potentials found a form over 0.05 eV lower, in the bulk or at the boundary, in none of 40 random cases, and on the faces in 1 of 40.", "lab_check": "This sort missed its lab check, of segregation energies in metals. Differences between guests' enthalpies in one metal were off by 0.43 eV, or 139% of their measured size. The median of three of our higher-energy boundaries stood for a polycrystal. Ours is the lowest site's energy at 0 K, while a measurement is made hot, and averages over many sites.", "clean_boundary": {"method": "r²SCAN", "crystal": "fcc", "sigma": 9, "disorientation_deg": 38.94, "energy_J_m2": 1.179, "excess_volume_A": 0.27, "work_of_separation_J_m2": 3.84, "roomiest_hole_radius_A": 2.08, "roomiest_hole_radius_in_the_bulk_A": 1.9, "repeat_in_coincidence_cells": 1, "found_by": "A search of 1,850 trials on interatomic potentials, ranked by the learned PET-MAD, varied the grains' slide, the boundary's number of atoms and its repeat, at the crystal's composition. r²SCAN relaxed the lowest candidates, and this is the lowest of those that ended soundly, or the simplest that ties with it."}, "in_the_perfect_crystal": [{"form": "in place of Rh", "r²SCAN": {"site_without_the_guest": {"neighbours": "12 Rh at a mean 2.69 Å", "Voronoi_volume_A3": 13.7}, "guest_to_neighbours_A": {"Rh": [2.67, 2.67, 2.67, 2.67, 2.67, 2.67, 2.67, 2.67, 2.67, 2.67, 2.67, 2.67]}, "guest_Voronoi_volume_A3": 13.5, "largest_move_of_the_host_A": 0.03, "guest_Bader_charge_e": 1.19}}], "at_the_boundary": [{"form": "in place of Rh, 3.6 Å from the plane", "such_places_per_nm2": 9.23, "r²SCAN": {"site_without_the_guest": {"neighbours": "12 Rh at a mean 2.69 Å", "Voronoi_volume_A3": 13.8}, "guest_to_neighbours_A": {"Rh": [2.62, 2.65, 2.66, 2.67, 2.67, 2.67, 2.67, 2.67, 2.67, 2.72, 2.72, 2.72]}, "guest_Voronoi_volume_A3": 13.5, "largest_move_of_the_host_A": 0.03, "guest_Bader_charge_e": 1.2, "segregation_energy_eV": -0.17}}, {"form": "in place of Rh, 3.0 Å from the plane (the tightest site)", "such_places_per_nm2": 9.23, "r²SCAN": {"site_without_the_guest": {"neighbours": "12 Rh at a mean 2.68 Å", "Voronoi_volume_A3": 13.6}, "guest_to_neighbours_A": {"Rh": [2.61, 2.65, 2.65, 2.65, 2.65, 2.66, 2.66, 2.66, 2.69, 2.69, 2.69, 2.69]}, "guest_Voronoi_volume_A3": 13.4, "largest_move_of_the_host_A": 0.03, "guest_Bader_charge_e": 1.18, "segregation_energy_eV": 0.07}}, {"form": "in place of Rh, 0.6 Å from the plane", "such_places_per_nm2": 9.23, "r²SCAN": {"site_without_the_guest": {"neighbours": "10 Rh at a mean 2.63 Å", "Voronoi_volume_A3": 14.1}, "guest_to_neighbours_A": {"Rh": [2.45, 2.56, 2.57, 2.61, 2.61, 2.61, 2.63, 2.63, 2.7, 2.71]}, "guest_Voronoi_volume_A3": 13.7, "largest_move_of_the_host_A": 0.06, "guest_Bader_charge_e": 1.15, "segregation_energy_eV": 0.14}}, {"form": "in place of Rh, 1.1 Å from the plane (the roomiest site)", "such_places_per_nm2": 9.23, "r²SCAN": {"site_without_the_guest": {"neighbours": "10 Rh at a mean 2.66 Å", "Voronoi_volume_A3": 14.9}, "guest_to_neighbours_A": {"Rh": [2.48, 2.55, 2.56, 2.64, 2.64, 2.67, 2.67, 2.69, 2.84, 2.84]}, "guest_Voronoi_volume_A3": 14.7, "largest_move_of_the_host_A": 0.08, "guest_Bader_charge_e": 1.18, "segregation_energy_eV": 0.19}}, {"form": "in place of Rh, 1.7 Å from the plane", "such_places_per_nm2": 9.23, "r²SCAN": {"site_without_the_guest": {"neighbours": "12 Rh at a mean 2.74 Å", "Voronoi_volume_A3": 14.6}, "guest_to_neighbours_A": {"Rh": [2.61, 2.61, 2.63, 2.63, 2.66, 2.66, 2.68, 2.68, 2.68, 2.78, 2.79]}, "guest_Voronoi_volume_A3": 14.3, "largest_move_of_the_host_A": 0.06, "guest_Bader_charge_e": 1.14, "segregation_energy_eV": 0.22}}, {"form": "in place of Rh, 2.4 Å from the plane", "such_places_per_nm2": 9.23, "r²SCAN": {"site_without_the_guest": {"neighbours": "11 Rh at a mean 2.67 Å", "Voronoi_volume_A3": 14.4}, "guest_to_neighbours_A": {"Rh": [2.61, 2.62, 2.64, 2.65, 2.65, 2.66, 2.66, 2.68, 2.68, 2.69, 2.69]}, "guest_Voronoi_volume_A3": 14.1, "largest_move_of_the_host_A": 0.05, "guest_Bader_charge_e": 1.17, "segregation_energy_eV": 0.26}}], "lowest_form": {"segregation_energy_eV": {"r²SCAN": -0.17, "PBEsol": -0.17, "RPBE": -0.15}, "agreement": "The methods agree on the sign. In r²SCAN, PBEsol and RPBE the boundary binds the guest. They span 0.02 eV, or 12% of the largest."}, "cohesion": {"method": "The cell is parted at the weakest cut that was found for the clean boundary (others may be as weak) by 13 Å of vacuum, with a dipole correction, and relaxed. The change in the work of separation is the guest's energy on the faces less that in its lowest form at the boundary (Rice and Wang's measure), so a positive one strengthens it and a negative one embrittles it. This is ideal brittle parting, with no plasticity, and it matters only as far as the guest gathers there. r²SCAN relaxed 3 of the potential's forms on the faces.", "lab_check": "This sort passed its lab check, of the sign of a guest's effect on cohesion in metals. Most of those measurements are loose, and the size of the change is unchecked.", "doubts": ["Some of these results are doubtful; see the notes after them."], "with_the_guest_in_its_lowest_form_on_or_just_under_either_face": {"form": "in place of Rh, 2.4 Å beneath the outermost plane of a face", "r²SCAN": {"site_without_the_guest": {"neighbours": "12 Rh at a mean 2.68 Å", "Voronoi_volume_A3": 13.6}, "guest_to_neighbours_A": {"Rh": [2.52, 2.61, 2.61, 2.65, 2.66, 2.68, 2.69, 2.69, 2.69, 2.72, 2.72, 2.72]}, "guest_Voronoi_volume_A3": 13.4, "largest_move_of_the_host_A": 0.03, "guest_Bader_charge_e": 1.25, "change_in_work_function_eV": -0.01, "segregation_energy_eV": -0.37}, "change_in_work_of_separation_eV_per_guest": {"r²SCAN": -0.2, "PBEsol": -0.22, "RPBE": -0.21}, "at_this_coverage": {"r²SCAN": {"J_m2": -0.04, "percent_of_the_clean_work": -1.0}}, "agreement": "The methods agree on the sign. In r²SCAN, PBEsol and RPBE it lowers the work of separation of the boundary. They span 0.02 eV, or 9% of the largest."}, "with_the_guest_left_where_that_cut_finds_it": "That cut misses the guest, which stays 3.0 Å under a face.", "notes_on_the_results": {"doubts": ["In r²SCAN, on the faces, the cell without the guest is magnetic, which may be an artefact."]}}, "structure": {"about": "The lowest form at the boundary, relaxed in r²SCAN, in Å, from the guest outwards. The boundary is normal to z.", "cell": [[5.375, 8.062, 0.0], [-5.375, 8.062, 0.0], [0.0, 0.0, 24.61]], "atoms": "W 0.00 0.00 0.00; Rh 0.00 0.95 2.44; Rh -1.33 -2.19 -0.70; Rh 1.33 -2.19 -0.70; Rh 1.34 -1.37 1.86; Rh -2.66 0.02 -0.06; Rh -1.34 -1.37 1.86; Rh 2.67 0.02 -0.06; Rh 1.33 2.25 0.53; Rh -1.33 2.25 0.53; Rh -1.33 1.34 -1.96; Rh 1.33 1.34 -1.96; Rh 0.00 -0.86 -2.59; Rh 0.00 -3.56 1.18; Rh -2.69 0.98 2.46; Rh 2.69 0.98 2.46; Rh -2.69 -0.87 -2.61; Rh 2.69 -0.87 -2.61; Rh 0.00 3.62 -1.35; Rh 0.00 -0.91 4.10; Rh 1.34 3.14 3.00; Rh -1.34 3.14 3.00; Rh 2.68 -3.53 1.18; Rh -2.68 -3.54 1.18; Rh 4.03 -1.36 1.87; Rh -4.03 -1.37 1.87; Rh 0.00 -4.45 -1.35; Rh -1.34 -3.09 -3.23; Rh 0.00 4.52 1.17; Rh 1.34 -3.09 -3.24; Rh -2.68 3.59 -1.36; Rh 2.68 3.59 -1.36; Rh -4.03 1.35 -1.97; Rh 4.03 1.35 -1.97; Rh 0.00 2.71 -3.85; Rh 1.34 0.48 -4.51; Rh -1.34 0.48 -4.51; Rh 2.68 -0.89 4.10; Rh -2.69 -0.89 4.10; Rh 2.70 2.72 -3.87; Rh -2.70 2.72 -3.87; Rh 0.00 -1.75 -5.17; Rh 1.34 -3.06 4.66; Rh -1.35 -3.06 4.65; Rh 0.00 2.68 5.24; Rh 1.34 -4.92 3.00; Rh -1.35 -4.92 3.00; Rh -1.35 -5.80 0.54; Rh 1.35 -5.80 0.53; Rh 1.35 5.85 -0.70; Rh -1.35 5.85 -0.70; Rh -2.68 -1.75 -5.14; Rh 2.69 -1.75 -5.14; Rh 4.03 0.48 -4.51; Rh -4.03 0.48 -4.51; Rh -1.35 4.97 -3.23; Rh 1.35 4.97 -3.23; Rh 1.34 0.49 5.91; Rh -1.34 0.49 5.91; Rh 2.68 2.67 5.23; Rh -2.69 2.67 5.23; Rh 0.00 -5.34 -3.85; Rh 0.00 1.81 -6.39; Rh 0.00 -1.77 6.57; Rh 1.34 5.02 4.65; Rh -1.34 5.02 4.65; Rh -1.34 -3.99 -5.75; Rh 1.34 -3.99 -5.75; Rh -1.34 4.07 -5.75; Rh 1.34 4.07 -5.75; Rh 2.69 1.81 -6.40; Rh -2.69 1.81 -6.40; Rh 4.03 0.49 5.92; Rh -4.03 0.49 5.92; Rh -1.34 -0.37 -7.07; Rh 1.35 -0.37 -7.07; Rh -2.69 -1.76 6.56; Rh 2.69 -1.76 6.56; Rh 0.00 -7.09 2.44; Rh 0.00 -5.39 5.23; Rh 0.00 7.19 -2.60; Rh 0.00 1.83 7.79; Rh 0.00 -8.05 -0.06; Rh 0.00 -2.70 -7.66; Rh 0.00 6.32 -5.15; Rh -4.03 -0.37 -7.07; Rh 4.03 -0.37 -7.07; Rh 0.00 7.18 4.10; Rh 1.34 -4.01 7.16; Rh -1.34 -4.01 7.16; Rh 1.34 4.05 7.16; Rh -1.35 4.05 7.16; Rh 2.69 1.83 7.79; Rh -2.69 1.83 7.80; Rh -2.69 -2.70 -7.66; Rh 2.69 -2.70 -7.66; Rh 1.34 -0.41 8.46; Rh -1.34 -0.41 8.46; Rh -1.34 3.20 -8.21; Rh 1.35 3.20 -8.21; Rh 0.00 -6.25 -6.39; Rh 0.00 6.30 6.56; Rh 0.00 -0.83 -9.30; Rh 0.00 5.36 -7.66; Rh 4.03 -0.41 8.46; Rh -4.03 -0.41 8.46; Rh 0.00 -2.68 9.07; Rh -1.34 -4.86 -8.21; Rh 1.34 -4.86 -8.21; Rh -2.69 -0.83 -9.30; Rh 2.69 -0.83 -9.30; Rh 2.69 -2.68 9.07; Rh -2.69 -2.68 9.07; Rh 0.00 -6.24 7.79; Rh -1.34 1.33 -9.86; Rh 1.35 1.33 -9.86; Rh 1.34 3.17 9.70; Rh -1.34 3.17 9.70; Rh 0.00 0.95 10.34; Rh 0.00 5.39 9.07; Rh -2.69 0.95 10.34; Rh 2.69 0.95 10.34; Rh -4.03 1.33 -9.86; Rh 4.03 1.33 -9.86; Rh -1.35 -4.89 9.70; Rh 1.34 -4.90 9.70; Rh 0.00 3.66 -10.44; Rh 1.34 -1.31 10.95; Rh -1.34 -1.31 10.95; Rh 0.00 -4.40 -10.44; Rh -2.69 3.66 -10.44; Rh 2.69 3.66 -10.44; Rh 1.34 -2.21 -11.12; Rh -1.34 -2.21 -11.12; Rh 4.03 -1.31 10.95; Rh -4.03 -1.31 10.95; Rh 0.00 0.04 -11.77; Rh 0.00 7.23 -9.30; Rh 2.69 0.04 -11.77; Rh -2.69 0.04 -11.77; Rh 0.00 -3.55 11.61; Rh 2.69 -3.55 11.61; Rh -2.69 -3.55 11.61; Rh 0.00 4.51 11.61; Rh -1.34 2.28 12.24; Rh 1.34 2.28 12.24; Rh 0.00 -7.11 10.34; Rh -1.34 5.85 -11.12; Rh 1.34 5.85 -11.12; Rh 1.34 -5.78 12.24; Rh -1.34 -5.78 12.24; Rh 0.00 -8.03 -11.77"}, "run_times": ["relaxations with the learned potential PET-MAD, which propose the guest's sites, 3 runs (108 to 152 atoms): 104 to 241 s each on 16 vCPUs (AMD EPYC).", "r²SCAN relaxation, 12 runs (108 to 152 atoms): 100 to 557 s each on 8 vCPUs (AMD EPYC, Intel Xeon).", "r²SCAN single point, with a search for lower electronic states, in the DFT code, 3 runs (108 to 152 atoms): 33 to 67 s each on one H200.", "PBEsol stresses of the perfect crystal, for its lattice, in the DFT code (1 atoms): 6 s on 16 vCPUs (AMD EPYC).", "PBEsol single point, with a search for lower electronic states, in the DFT code, 2 runs (108 atoms): 133 to 144 s each on 8 vCPUs (AMD EPYC).", "RPBE stresses of the perfect crystal, for its lattice, in the DFT code (1 atoms): 5 s on 16 vCPUs (AMD EPYC).", "RPBE single point, with a search for lower electronic states, in the DFT code, 2 runs (108 atoms): 238 to 247 s each on 8 vCPUs (AMD EPYC).", "r²SCAN single point, with a search for lower electronic states, in the DFT code, 7 runs (152 atoms): 1,136 to 1,877 s each on 16 vCPUs (AMD EPYC, Intel Xeon).", "PBEsol single point, with a search for lower electronic states, in the DFT code (152 atoms): 571 s on 16 vCPUs (AMD EPYC).", "PBEsol single point, with a search for lower electronic states, in the DFT code, 2 runs (152 atoms): 22 to 24 s each on one H200.", "RPBE single point, with a search for lower electronic states, in the DFT code (152 atoms): 1,642 s on 16 vCPUs (Intel Xeon).", "RPBE single point, with a search for lower electronic states, in the DFT code, 2 runs (152 atoms): 24 s each on one H200.", "r²SCAN relaxation (152 atoms): 36 s on one H200.", "r²SCAN relaxation, 4 runs (152 atoms): 29 to 54 s each on one H100.", "r²SCAN single point, with a search for lower electronic states, in the DFT code, 2 runs (152 atoms): 71 to 76 s each on one H100.", "PBEsol single point, with a search for lower electronic states, in the DFT code, 2 runs (152 atoms): 24 to 32 s each on one H100.", "RPBE single point, with a search for lower electronic states, in the DFT code, 2 runs (152 atoms): 29 to 45 s each on one H100."]}